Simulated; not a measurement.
{"material": "R-3c AlF₃(01-12) on Cmc2₁ Ge₂ON₂(010)", "family": "junctions of semiconductors and insulators", "design": {"substrate": "Ge2ON2", "film": "AlF3", "fit": 1}, "method": "One abrupt interface between two stoichiometric slabs in vacuum, at 0 K, with the film strained to the substrate. Indices are on the axes of each space group's standard setting. Each crystal was relaxed beforehand in r²SCAN+rVV10 in VASP. The learned potential PET-MAD ranked its faces and endings, and with D3 chose the arrangement, and but for magnetic metals and some other magnets set the film's thinning and inner displacements and each slab's far face, which DFT holds as they are. r²SCAN+rVV10 in our DFT code (PAW, 480 eV, dipole correction) relaxed up to 6 Å on each side of the interface, and the same atoms of each slab alone, for up to three pairs of endings. The values are those of the pair with the highest work of separation less the cost of its two cuts, which is the potential's less what the bare slabs gain in DFT. Band edges are those of the unstrained bulk crystals in HSE06, plus any spin–orbit shift from r²SCAN in VASP, lined up by the atoms' potentials in each slab's middle, and followed to the interface along any field there.", "check_against_measurements": {"summary": "The valence offsets were compared with published measurements on 103 pairs, whatever face was measured, and the conduction offsets on 40, many of them derived from measured gaps. They were 0.91 and 0.93 eV off (root mean square). Half of the valence offsets were within 0.38 eV, but 19 missed by over 1 eV, and the worst by 3.9 eV. Sorted afterwards, those with a face that is said to be made neutral by a partly filled plane, or with a warning of a field, did no better than predicting no change, and those with a gap of over 6 eV were about 1.2 eV off. The work and the dipole are unchecked. About a fifth of the library was added after this comparison: most of its magnets, ordered alloys and semimetals, every crystal of over 24 atoms, and those with Pr, Nd or a noble gas.", "properties": {"valence offset": {"bar": "missed, with a mean error in a change of 0.92 eV, against a bar of 0.35 and 1.76 for predicting no change", "least_change_taken_as_resolved": "0.95 eV"}, "conduction offset": {"bar": "missed, with a mean error in a change of 0.70 eV, against a bar of 0.35 and 1.42 for predicting no change", "least_change_taken_as_resolved": "0.95 eV"}}}, "known_limit": "Our DFT code often warns that a k-mesh, which is shifted off Γ, lacks the crystal's symmetry. For 107 bulk crystals with that warning, the HSE06 gaps were within 0.1 eV of VASP's. Its effect on the slabs is untested.", "warnings": ["Nothing tests how far the two crystals would react in time, or whether this interface could be grown. Other faces, endings or oxygen contents can give very different values."], "caution": "Some of these results are doubtful; see the notes after them.", "substrate": {"formula": "Ge2ON2", "space_group": "Cmc2_1", "lattice_lengths_A": [9.301, 5.747, 5.109], "face": "(010)", "cells_in_the_ending": 1, "outer_planes_before_relaxing": "Ge₂N₂, O₂ at 0.7 Å, Ge₂N₂ at 1.3 Å, Ge₂N₂ at 2.9 Å", "on_the_relaxed_bare_face": "each element's outermost atom lies at a depth of 0.0 Å for O, 0.0 Å for N and 0.4 Å for Ge", "hse06_gap_eV": 4.46, "r2scan_rvv10_gap_without_spin_orbit_coupling_eV": 3.38, "spin_orbit_coupling_included": true, "bare_ionisation_energy_eV": 8.01, "bare_electron_affinity_eV": 3.56}, "film": {"formula": "AlF3", "space_group": "R-3c", "lattice_lengths_A": [4.795, 4.795, 12.48], "face": "(01-12)", "cells_in_the_ending": 1, "outer_planes_before_relaxing": "F, F₂ at 1.4 Å, Al₂ at 1.7 Å, F₂ at 2.1 Å (the cut goes through a plane of F₂, and leaves it partly filled, with F)", "on_the_relaxed_bare_face": "each element's outermost atom lies at a depth of 0.0 Å for F and 1.6 Å for Al", "note": "The lattice lengths are the unstrained crystal's, and the bare levels the strained film's.", "hse06_gap_eV": 10.75, "r2scan_rvv10_gap_without_spin_orbit_coupling_eV": 9.22, "spin_orbit_coupling_included": false, "bare_ionisation_energy_eV": 13.57, "bare_electron_affinity_eV": 2.82}, "fit": "2 cells of AlF₃(01-12) on 1 of Ge₂ON₂(010), with [01-1-1] along [001], in 47.5 Å² and 166 atoms; the film is strained by +2.2% and −3.0% in the plane and −0.5% along its normal", "values": {"valence_offset_eV": -3.47, "conduction_offset_eV": 2.82, "work_of_separation_J_per_m2": 1.46, "shortest_distance_across_A": 1.79, "interface_dipole_eV": 2.08, "alignment": "straddling (type I), with the lower conduction edge in Ge₂ON₂ and the higher valence edge in Ge₂ON₂"}, "standard_errors": {}, "definitions": {"valence_offset_eV": "The film's valence edge less the substrate's.", "conduction_offset_eV": "The film's conduction edge less the substrate's.", "work_of_separation_J_per_m2": "The energy to part the interface into two relaxed slabs, with the film still strained.", "shortest_distance_across_A": "The shortest distance between an atom of the substrate and one of the film.", "interface_dipole_eV": "How far joining raises the film's levels against the substrate's, from where a common vacuum level puts them."}, "search": ["the learned potential PET-MAD, with D3's dispersion, relaxed 32 placings of 2 pairs of endings, and has a work of separation of 1.38 J/m² for this one", "Ge₂ON₂ ends, before relaxing and in one cell of its face, in Ge₂N₂, O₂ at 0.7 Å, Ge₂N₂ at 1.3 Å, Ge₂N₂ at 2.9 Å", "AlF₃ ends, before relaxing and in one cell of its face, in F, F₂ at 1.4 Å, Al₂ at 1.7 Å, F₂ at 2.1 Å (the cut goes through a plane of F₂, and leaves it partly filled, with F)"], "other_endings": ["in the same DFT with Ge₂ON₂ ending in O, Ge₂N₂ at 0.6 Å, Ge₂N₂ at 2.2 Å, O₂ at 2.9 Å (the cut goes through a plane of O₂, and leaves it partly filled, with O), which ranks 0.57 J/m² behind: valence offset −4.50 eV, conduction offset +1.79 eV, dipole +1.32 eV and work of separation 1.03 J/m², with a bare ionisation energy of 7.75 eV for Ge₂ON₂ and F–Ge nearest across (its joined cell's furthest atom, of F, moved 0.62 Å)"], "bonding": "shortest distance across 1.79 Å (F–Ge, the film's atom first); contacts within 1.17 times their covalent radii and 0.7 Å of both atoms' shortest: F–Ge 4.2 per nm² at 1.79–1.99 Å, Al–N 4.2 per nm² at 2.01–2.04 Å", "structure": {"cell_A": [[5.109, 0.0, 0.0], [0.0, 9.301, 0.0], [0.0, 0.0, 53.76]], "symbols": "N N Ge Ge O O Ge Ge N N N N Ge Ge O O Ge Ge N N N N Ge Ge O O Ge Ge N N N N Ge Ge O O Ge Ge N N N N Ge Ge O O Ge Ge N N N N Ge Ge O O Ge Ge N N N N Ge Ge O O Ge Ge N N F F F Al Al F F F F F F Al Al F F F F F F Al Al F F F F F F Al Al F F F F F F Al Al F F F F F F Al Al F F F F F F Al Al F F F F F F Al Al F F F F F F Al Al F F F F F F Al Al F F F F F F Al Al F F F F F F Al Al F F F", "substrate_atoms": 70, "positions_from_the_learned_potential_A": [[3.27, 6.45, 6.96], [3.27, 2.85, 6.96], [4.92, 6.18, 7.31], [4.92, 3.13, 7.31], [0.58, 4.65, 6.89], [2.81, 0.0, 7.67], [2.59, 7.62, 8.15], [2.59, 1.68, 8.15], [0.81, 7.23, 8.37], [0.8, 2.07, 8.37], [3.32, 1.87, 9.86], [3.32, 7.43, 9.86], [0.01, 1.63, 9.99], [0.01, 7.68, 9.99], [0.5, 0.0, 10.42], [2.97, 4.65, 10.53], [2.57, 3.02, 11.07], [2.57, 6.28, 11.07], [0.78, 2.73, 11.22], [0.78, 6.57, 11.22], [3.33, 6.56, 12.71], [3.33, 2.74, 12.71], [0.02, 6.27, 12.86], [0.02, 3.03, 12.86], [0.46, 4.65, 13.38], [3.02, 0.0, 13.42], [2.57, 7.68, 13.94], [2.57, 1.62, 13.94], [0.78, 7.39, 14.09], [0.78, 1.91, 14.09], [3.33, 1.91, 15.58], [3.33, 7.39, 15.58], [0.02, 1.62, 15.73], [0.02, 7.68, 15.73], [0.46, 0.0, 16.26], [3.02, 4.65, 16.29], [2.57, 3.03, 16.82], [2.57, 6.27, 16.82], [0.78, 2.74, 16.96], [0.78, 6.56, 16.96], [3.33, 6.56, 18.46], [3.33, 2.74, 18.46], [0.02, 6.27, 18.6], [0.02, 3.03, 18.6], [0.46, 4.65, 19.13], [3.02, 0.0, 19.16], [2.57, 7.68, 19.69], [2.57, 1.62, 19.69], [0.78, 7.39, 19.84], [0.78, 1.91, 19.84], [3.34, 1.9, 21.32], [3.34, 7.37, 21.29], [0.02, 1.6, 21.49], [0.02, 7.66, 21.49], [0.42, 9.28, 22.0], [2.91, 4.61, 21.93], [2.57, 3.01, 22.54], [2.55, 6.23, 22.47], [0.81, 2.6, 22.81], [0.8, 6.61, 22.77], [3.37, 6.58, 24.04], [3.36, 2.66, 24.16], [0.01, 6.29, 24.43], [0.03, 2.97, 24.46], [0.39, 4.64, 24.79], [2.73, 9.18, 24.69], [2.41, 7.54, 25.2], [2.37, 1.53, 25.18], [0.79, 7.22, 25.82], [0.86, 2.16, 25.88], [4.63, 2.45, 46.87], [3.64, 9.12, 45.55], [1.14, 8.72, 45.6], [4.75, 3.03, 45.3], [2.21, 0.66, 44.96], [0.79, 1.68, 44.79], [3.22, 2.1, 44.77], [2.29, 0.08, 43.33], [4.85, 8.16, 43.47], [1.36, 2.08, 42.07], [3.91, 1.58, 42.07], [2.41, 0.68, 41.64], [4.96, 3.01, 41.72], [3.45, 8.56, 41.3], [0.9, 9.06, 41.29], [5.06, 2.47, 39.95], [2.53, 1.2, 39.95], [4.13, 9.06, 38.6], [1.57, 8.57, 38.62], [0.06, 3.0, 38.23], [2.61, 0.67, 38.23], [1.1, 1.58, 37.86], [3.66, 2.08, 37.85], [2.71, 0.15, 36.51], [0.17, 8.18, 36.51], [1.77, 2.08, 35.16], [4.32, 1.59, 35.18], [2.82, 0.67, 34.79], [0.26, 3.0, 34.79], [3.85, 8.56, 34.42], [1.3, 9.06, 34.41], [0.36, 2.47, 33.07], [2.93, 1.2, 33.07], [4.57, 9.05, 31.76], [1.99, 8.54, 31.77], [0.49, 2.99, 31.31], [3.04, 0.65, 31.4], [1.53, 1.56, 30.97], [4.08, 2.06, 30.96], [3.15, 0.02, 29.73], [0.6, 8.18, 29.59], [2.2, 2.01, 28.41], [4.83, 1.56, 28.46], [3.33, 0.64, 28.12], [0.7, 7.58, 27.81], [4.33, 8.58, 27.53], [1.88, 8.98, 27.5], [3.53, 1.43, 26.53], [4.63, 7.1, 46.87], [3.64, 4.47, 45.55], [1.14, 4.07, 45.6], [4.75, 7.68, 45.3], [2.21, 5.31, 44.96], [0.79, 6.33, 44.79], [3.22, 6.75, 44.77], [2.29, 4.73, 43.33], [4.85, 3.51, 43.47], [1.36, 6.73, 42.07], [3.91, 6.23, 42.07], [2.41, 5.33, 41.64], [4.96, 7.66, 41.72], [3.45, 3.91, 41.3], [0.9, 4.41, 41.29], [5.06, 7.12, 39.95], [2.53, 5.85, 39.95], [4.13, 4.41, 38.6], [1.57, 3.91, 38.62], [0.06, 7.65, 38.23], [2.61, 5.32, 38.23], [1.1, 6.23, 37.86], [3.66, 6.73, 37.85], [2.71, 4.8, 36.51], [0.17, 3.53, 36.51], [1.77, 6.73, 35.16], [4.32, 6.24, 35.18], [2.82, 5.32, 34.79], [0.26, 7.65, 34.79], [3.85, 3.91, 34.42], [1.3, 4.41, 34.41], [0.36, 7.12, 33.07], [2.93, 5.85, 33.07], [4.56, 4.4, 31.72], [2.0, 3.89, 31.73], [0.49, 7.64, 31.33], [3.04, 5.31, 31.36], [1.53, 6.22, 30.97], [4.08, 6.72, 30.95], [3.17, 4.73, 29.64], [0.61, 3.53, 29.57], [2.13, 6.65, 28.39], [4.79, 6.2, 28.36], [3.28, 5.3, 27.96], [0.75, 2.91, 27.78], [4.37, 3.92, 27.42], [1.86, 4.31, 27.43], [3.37, 6.28, 26.44]], "relaxed_positions_A": [[3.27, 6.45, 6.96], [3.27, 2.85, 6.96], [4.92, 6.18, 7.31], [4.92, 3.13, 7.31], [0.58, 4.65, 6.89], [2.81, 0.0, 7.67], [2.59, 7.62, 8.15], [2.59, 1.68, 8.15], [0.81, 7.23, 8.37], [0.8, 2.07, 8.37], [3.32, 1.87, 9.86], [3.32, 7.43, 9.86], [0.01, 1.63, 9.99], [0.01, 7.68, 9.99], [0.5, 0.0, 10.42], [2.97, 4.65, 10.53], [2.57, 3.02, 11.07], [2.57, 6.28, 11.07], [0.78, 2.73, 11.22], [0.78, 6.57, 11.22], [3.33, 6.56, 12.71], [3.33, 2.74, 12.71], [0.02, 6.27, 12.86], [0.02, 3.03, 12.86], [0.46, 4.65, 13.38], [3.02, 0.0, 13.42], [2.57, 7.68, 13.94], [2.57, 1.62, 13.94], [0.78, 7.39, 14.09], [0.78, 1.91, 14.09], [3.33, 1.91, 15.58], [3.33, 7.39, 15.58], [0.02, 1.62, 15.73], [0.02, 7.68, 15.73], [0.46, 0.0, 16.26], [3.02, 4.65, 16.29], [2.57, 3.03, 16.82], [2.57, 6.27, 16.82], [0.78, 2.74, 16.96], [0.78, 6.56, 16.96], [3.33, 6.56, 18.46], [3.33, 2.74, 18.46], [0.02, 6.27, 18.6], [0.02, 3.03, 18.6], [0.46, 4.65, 19.13], [3.02, 0.0, 19.16], [2.57, 7.68, 19.69], [2.57, 1.62, 19.69], [0.78, 7.39, 19.84], [0.78, 1.91, 19.84], [3.34, 1.9, 21.32], [3.35, 7.36, 21.29], [0.02, 1.61, 21.49], [0.02, 7.66, 21.49], [0.44, 9.29, 22.0], [2.92, 4.61, 21.95], [2.57, 3.01, 22.56], [2.56, 6.24, 22.48], [0.81, 2.59, 22.83], [0.8, 6.62, 22.79], [3.37, 6.59, 24.05], [3.35, 2.65, 24.17], [0.01, 6.29, 24.45], [0.01, 2.97, 24.48], [0.4, 4.64, 24.8], [2.75, 9.17, 24.73], [2.4, 7.53, 25.23], [2.35, 1.52, 25.19], [0.78, 7.22, 25.85], [0.85, 2.16, 25.9], [4.63, 2.45, 46.87], [3.64, 9.12, 45.55], [1.14, 8.72, 45.61], [4.75, 3.03, 45.31], [2.21, 0.66, 44.96], [0.79, 1.68, 44.79], [3.22, 2.1, 44.77], [2.29, 0.08, 43.33], [4.85, 8.16, 43.47], [1.36, 2.08, 42.07], [3.91, 1.58, 42.07], [2.41, 0.68, 41.64], [4.96, 3.01, 41.72], [3.45, 8.56, 41.3], [0.9, 9.06, 41.29], [5.06, 2.47, 39.95], [2.53, 1.2, 39.96], [4.13, 9.06, 38.6], [1.57, 8.57, 38.62], [0.06, 3.0, 38.23], [2.61, 0.67, 38.23], [1.1, 1.58, 37.86], [3.66, 2.08, 37.85], [2.71, 0.15, 36.51], [0.18, 8.18, 36.52], [1.77, 2.08, 35.16], [4.32, 1.59, 35.19], [2.82, 0.67, 34.79], [0.26, 3.0, 34.79], [3.85, 8.56, 34.42], [1.3, 9.06, 34.41], [0.36, 2.47, 33.07], [2.93, 1.2, 33.08], [4.56, 9.06, 31.76], [1.98, 8.55, 31.77], [0.48, 2.99, 31.31], [3.03, 0.65, 31.41], [1.53, 1.57, 30.98], [4.07, 2.06, 30.96], [3.15, 0.03, 29.73], [0.58, 8.19, 29.6], [2.19, 2.01, 28.42], [4.82, 1.57, 28.46], [3.32, 0.65, 28.13], [0.69, 7.58, 27.82], [4.33, 8.59, 27.56], [1.87, 8.99, 27.52], [3.52, 1.45, 26.54], [4.63, 7.1, 46.87], [3.64, 4.47, 45.55], [1.14, 4.07, 45.61], [4.75, 7.68, 45.31], [2.21, 5.31, 44.96], [0.79, 6.33, 44.79], [3.22, 6.75, 44.77], [2.29, 4.73, 43.33], [4.85, 3.51, 43.47], [1.36, 6.73, 42.07], [3.91, 6.23, 42.07], [2.41, 5.33, 41.64], [4.96, 7.66, 41.72], [3.45, 3.91, 41.3], [0.9, 4.41, 41.29], [5.06, 7.12, 39.95], [2.53, 5.85, 39.96], [4.13, 4.41, 38.6], [1.57, 3.91, 38.62], [0.06, 7.65, 38.23], [2.61, 5.32, 38.23], [1.1, 6.23, 37.86], [3.66, 6.73, 37.85], [2.71, 4.8, 36.51], [0.18, 3.53, 36.52], [1.77, 6.73, 35.16], [4.32, 6.24, 35.19], [2.82, 5.32, 34.79], [0.26, 7.65, 34.79], [3.85, 3.91, 34.42], [1.3, 4.41, 34.41], [0.36, 7.12, 33.07], [2.93, 5.85, 33.08], [4.55, 4.4, 31.72], [1.99, 3.9, 31.73], [0.48, 7.65, 31.34], [3.03, 5.31, 31.36], [1.52, 6.23, 30.98], [4.07, 6.73, 30.96], [3.15, 4.73, 29.65], [0.61, 3.54, 29.58], [2.13, 6.65, 28.4], [4.78, 6.21, 28.38], [3.27, 5.31, 27.97], [0.74, 2.92, 27.79], [4.37, 3.94, 27.43], [1.86, 4.32, 27.44], [3.37, 6.3, 26.46]], "largest_force_eV_per_A": 0.169}, "notes_on_the_results": {"warnings": ["AlF₃'s bare levels, and so the dipole, are those of its partly filled plane, and may be far from a real surface's. So may the line-up, where the crystals hardly bond."]}, "run_times": ["structure search with the learned potential PET-MAD and D3 (166 atoms): 569 s on 16 vCPUs (AMD EPYC).", "r²SCAN+rVV10 potentials and edges of a bulk crystal in our DFT code, 2 runs (8 to 10 atoms): 5 to 9 s each on 16 vCPUs (AMD EPYC).", "HSE06 band edges of a bulk crystal in our DFT code, 2 runs (8 to 10 atoms): 10 to 33 s each on 16 vCPUs (AMD EPYC, Intel Xeon).", "r²SCAN+rVV10 relaxation of a slab in our DFT code, 5 runs (70 to 166 atoms): 36 to 650 s each on 16 vCPUs (AMD EPYC, Intel Xeon).", "r²SCAN+rVV10 single point of a slab in our DFT code, 5 runs (70 to 166 atoms): 19 to 92 s each on 16 vCPUs (AMD EPYC, Intel Xeon)."]}